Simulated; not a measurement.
{"material": "P6₃/mmc Zr(10-10) on R-3m RbYS₂(10-11)", "family": "metals on semiconductors and insulators", "design": {"substrate": "RbYS2", "film": "Zr", "fit": 1}, "method": "One abrupt interface between two stoichiometric slabs in vacuum, at 0 K, with the film strained to the substrate. Indices are on the axes of each space group's standard setting. Each crystal was relaxed beforehand in r²SCAN+rVV10 in VASP. The learned potential PET-MAD ranked its faces and endings, and with D3 chose the arrangement, and but for magnetic metals and some other magnets set the film's thinning and inner displacements and each slab's far face, which DFT holds as they are. r²SCAN+rVV10 in our DFT code (PAW, 480 eV, dipole correction) relaxed up to 6 Å on each side of the interface, and the same atoms of each slab alone, for up to three pairs of endings. The values are those of the pair with the highest work of separation less the cost of its two cuts, which is the potential's less what the bare slabs gain in DFT. Band edges are those of the unstrained bulk crystals in HSE06, plus any spin–orbit shift from r²SCAN in VASP, lined up by the atoms' potentials in each slab's middle, and followed to the interface along any field there.", "check_against_measurements": {"summary": "The barriers were compared with published measurements on 249 pairs, whatever face was measured and with a pair's two barriers related by its measured gap, and were 0.45 eV off for electrons and 0.53 for holes (root mean square), with the largest misses on wide gaps. Their differences between two substrates under one metal beat predicting none, though for electrons only narrowly without the gaps of over 5 eV, but those between two metals on one substrate didn't: they were 0.44 eV off against 0.38, though 70% of those measured at 0.2 eV or more had the right sign. The works were compared with those of 62 pairs, mostly from liquid drops on ceramics or glass and then raised by 28% (the median by which the solid metals' calculated surface energies exceed their liquids' measured surface tensions), and were 0.76 J/m² too high on average, most of all on nitrides, SiC and diamond, and their differences were worse than predicting none (1.04 against 0.54 J/m²). The dipole is unchecked. Where two metals' barriers were calculated to differ by 0.65 eV or more, the measured difference was typically a third of that, so a ranking of metals is the calculation's, and may not hold in real contacts. The 25 electron barriers that were calculated at 0.6 eV or less, with 1.5 eV or more for holes, were 0.5 eV too low on average. About a fifth of the library was added after this comparison: most of its magnets, ordered alloys and semimetals, every crystal of over 24 atoms, and those with Pr, Nd or a noble gas. Eleven electron barriers with those metals, seven of them Cr's, were then 0.77 eV off, or 0.43 without Cr on BN, which was 2.2 eV too low. Three more were stopped unfinished.", "properties": {"electron barrier": {"bar": "missed, with an error in a change of substrate of 0.63 eV, against a bar of 0.40 and 1.31 for predicting no change", "least_change_taken_as_resolved": "0.65 eV"}, "hole barrier": {"bar": "missed, with an error in a change of substrate of 0.80 eV, against a bar of 0.40 and 1.71 for predicting no change", "least_change_taken_as_resolved": "0.8 eV"}}, "failed": {"a barrier's change between two metals on one substrate": "an error of 0.44 eV, against a bar of 0.40 and 0.38 for predicting no change", "work of separation": "an error in a change of 1.04 J/m², against a bar of 0.45 and 0.54 for predicting no change"}}, "known_limit": "Against measurements of liquid metals on crystals with a gap, this method's works of separation did worse than predicting no change. They are those of ideal, clean faces, and can be many times the measured ones, above all on diamond, SiC and nitrides. Our DFT code often warns that a k-mesh, which is shifted off Γ, lacks the crystal's symmetry. For 107 bulk crystals with that warning, the HSE06 gaps were within 0.1 eV of VASP's. Its effect on the slabs is untested.", "warnings": ["Nothing tests how far the two crystals would react in time, or whether this interface could be grown. Other faces, endings or oxygen contents can give very different values."], "caution": "Some of these results are doubtful; see the notes after them.", "substrate": {"formula": "RbYS2", "space_group": "R-3m", "lattice_lengths_A": [4.047, 4.047, 22.85], "face": "(10-11)", "cells_in_the_ending": 2, "outer_planes_before_relaxing": "Rb, S₂ at 0.8 Å, Y₂ at 1.7 Å, S₂ at 2.7 Å", "on_the_relaxed_bare_face": "each element's outermost atom lies at a depth of 0.0 Å for Rb, 1.0 Å for S and 2.1 Å for Y", "hse06_gap_eV": 3.22, "r2scan_rvv10_gap_without_spin_orbit_coupling_eV": 2.65, "spin_orbit_coupling_included": true, "bare_ionisation_energy_eV": 4.81, "bare_electron_affinity_eV": 1.59}, "film": {"formula": "Zr", "space_group": "P6_3/mmc", "lattice_lengths_A": [3.236, 3.236, 5.14], "face": "(10-10)", "cells_in_the_ending": 1, "outer_planes_before_relaxing": "Zr, Zr at 0.9 Å, Zr at 2.8 Å", "note": "The lattice lengths are the unstrained crystal's, and the bare levels the strained film's.", "bare_work_function_eV": 3.68}, "fit": "4 cells of Zr(10-10) on 2 of RbYS₂(10-11), with [2-423] along [01-1-1], in 62.4 Å² and 88 atoms; the film is strained by −1.5% and −4.8% in the plane and +3.4% along its normal", "values": {"electron_barrier_eV": 0.29, "hole_barrier_eV": 2.93, "work_of_separation_J_per_m2": 1.28, "shortest_distance_across_A": 2.61, "interface_dipole_eV": 1.8}, "standard_errors": {"electron_barrier_eV": 0.2, "hole_barrier_eV": 0.2, "interface_dipole_eV": 0.2}, "definitions": {"electron_barrier_eV": "The substrate's conduction edge less the Fermi level.", "hole_barrier_eV": "The Fermi level less the substrate's valence edge.", "work_of_separation_J_per_m2": "The energy to part the interface into two relaxed slabs, with the film still strained.", "shortest_distance_across_A": "The shortest distance between an atom of the substrate and one of the film.", "interface_dipole_eV": "How far joining raises the film's levels against the substrate's, from where a common vacuum level puts them.", "standard_errors": "Rough allowances for tied endings, a field in a slab, charge in r²SCAN's bands or a semimetal's gap on the k-mesh. They aren't statistical, and leave out the method's own error."}, "search": ["the learned potential PET-MAD, with D3's dispersion, relaxed 32 placings, and has a work of separation of 1.35 J/m² for this one", "RbYS₂(10-11) is made neutral by a partly filled outer plane, and ends, before relaxing and in 2 cells of its face, in Rb, S₂ at 0.8 Å, Y₂ at 1.7 Å, S₂ at 2.7 Å", "Zr ends, before relaxing and in one cell of its face, in Zr, Zr at 0.9 Å, Zr at 2.8 Å"], "other_endings": [], "bonding": "shortest distance across 2.61 Å (Zr–S, the film's atom first); contacts within 1.17 times their covalent radii and 0.7 Å of both atoms' shortest: Zr–S 9.6 per nm² at 2.61–2.84 Å, Zr–Rb 3.2 per nm² at 3.49–3.83 Å, Zr–Y 1.6 per nm² at 3.80 Å", "structure": {"cell_A": [[-2.024, 7.706, 0.0], [-8.095, 0.0, 0.0], [0.0, 0.0, 48.0]], "symbols": "Rb S S Y Y S S Rb Rb S S Y Y S S Rb Rb S S Y Y S S Rb Rb S S Y Y S S Rb Rb S S Y Y S S Rb Rb S S Y Y S S Rb Zr Zr Zr Zr Zr Zr Zr Zr Zr Zr Zr Zr Zr Zr Zr Zr Zr Zr Zr Zr Zr Zr Zr Zr Zr Zr Zr Zr Zr Zr Zr Zr Zr Zr Zr Zr Zr Zr Zr Zr", "substrate_atoms": 48, "positions_from_the_learned_potential_A": [[-6.1, 4.84, 6.61], [-4.08, 7.07, 7.65], [-8.06, 7.13, 7.62], [-8.11, 0.69, 8.71], [-4.04, 0.75, 8.76], [-6.09, 2.54, 9.43], [-2.01, 2.47, 9.5], [-3.99, 4.96, 10.18], [-8.15, 4.98, 10.15], [-2.01, 7.48, 11.19], [-6.08, 7.48, 11.21], [-6.07, 1.49, 12.05], [-2.02, 1.47, 12.06], [-4.05, 3.1, 12.98], [-8.1, 3.1, 12.98], [-2.02, 5.58, 13.78], [-6.07, 5.58, 13.78], [-6.07, 0.36, 14.58], [-2.02, 0.36, 14.58], [-4.05, 1.99, 15.51], [-8.1, 1.99, 15.51], [-2.02, 3.63, 16.44], [-6.07, 3.63, 16.44], [-8.1, 6.11, 17.24], [-4.05, 6.11, 17.24], [-4.05, 0.89, 18.05], [-8.1, 0.89, 18.05], [-2.02, 2.52, 18.98], [-6.07, 2.52, 18.98], [-8.1, 4.16, 19.91], [-4.05, 4.16, 19.91], [-6.07, 6.64, 20.71], [-2.02, 6.64, 20.71], [-2.02, 1.42, 21.51], [-6.07, 1.42, 21.51], [-8.11, 3.04, 22.41], [-4.04, 3.07, 22.4], [-6.09, 4.66, 23.46], [-1.99, 4.65, 23.44], [-3.92, 7.12, 23.94], [-8.15, 7.13, 24.18], [-8.2, 1.77, 25.11], [-3.99, 1.93, 24.83], [-6.11, 3.26, 25.8], [-1.96, 3.55, 25.99], [-4.19, 4.61, 27.23], [-7.92, 5.11, 26.84], [-5.64, 7.29, 26.62], [-8.84, 3.74, 41.39], [-3.53, 2.77, 40.31], [-2.02, 4.7, 38.56], [-4.8, 3.73, 37.44], [-8.85, 3.73, 35.67], [-3.54, 2.77, 34.58], [-2.01, 4.66, 32.83], [-4.63, 3.87, 31.53], [-1.01, 3.82, 29.92], [-3.59, 2.64, 28.88], [-6.31, 1.81, 41.39], [-1.0, 0.84, 40.31], [-7.59, 2.77, 38.56], [-2.27, 1.8, 37.44], [-6.32, 1.81, 35.67], [-1.01, 0.84, 34.58], [-7.52, 2.75, 32.74], [-2.22, 1.74, 31.7], [-6.32, 1.83, 30.0], [-0.87, 1.09, 28.69], [-5.81, 7.59, 41.39], [-8.59, 6.62, 40.31], [-5.06, 0.84, 38.56], [-9.86, 7.58, 37.44], [-5.82, 7.59, 35.67], [-8.6, 6.62, 34.58], [-5.07, 0.88, 32.76], [-9.91, 7.51, 31.64], [-5.78, 7.43, 30.11], [-8.61, 6.63, 28.82], [-3.28, 5.66, 41.39], [-6.06, 4.7, 40.31], [-4.55, 6.62, 38.56], [-7.33, 5.66, 37.44], [-3.29, 5.66, 35.67], [-6.07, 4.69, 34.58], [-4.57, 6.61, 32.85], [-7.4, 5.62, 31.74], [-3.3, 5.8, 29.43], [-6.24, 4.61, 28.94]], "relaxed_positions_A": [[-6.1, 4.84, 6.61], [-4.08, 7.07, 7.65], [-8.06, 7.13, 7.62], [-8.11, 0.69, 8.71], [-4.04, 0.75, 8.76], [-6.09, 2.54, 9.43], [-2.01, 2.47, 9.5], [-3.99, 4.96, 10.18], [-8.15, 4.98, 10.15], [-2.01, 7.48, 11.19], [-6.08, 7.48, 11.21], [-6.07, 1.49, 12.05], [-2.02, 1.47, 12.06], [-4.05, 3.1, 12.98], [-8.1, 3.1, 12.98], [-2.02, 5.58, 13.78], [-6.07, 5.58, 13.78], [-6.07, 0.36, 14.58], [-2.02, 0.36, 14.58], [-4.05, 1.99, 15.51], [-8.1, 1.99, 15.51], [-2.02, 3.63, 16.44], [-6.07, 3.63, 16.44], [-8.1, 6.11, 17.24], [-4.05, 6.11, 17.24], [-4.05, 0.89, 18.05], [-8.1, 0.89, 18.05], [-2.02, 2.52, 18.98], [-6.07, 2.52, 18.98], [-8.1, 4.16, 19.91], [-4.05, 4.16, 19.91], [-6.07, 6.64, 20.71], [-2.02, 6.64, 20.71], [-2.02, 1.42, 21.51], [-6.07, 1.42, 21.51], [-8.1, 3.03, 22.46], [-4.06, 3.07, 22.43], [-6.1, 4.64, 23.51], [-2.01, 4.67, 23.4], [-3.93, 7.11, 24.0], [-8.2, 7.11, 24.27], [-8.21, 1.81, 25.02], [-4.01, 1.9, 24.81], [-6.1, 3.19, 25.92], [-2.0, 3.53, 25.93], [-4.15, 4.64, 27.14], [-7.96, 4.93, 27.06], [-5.76, 7.26, 26.62], [-8.74, 3.69, 41.27], [-3.42, 2.72, 40.19], [-1.92, 4.65, 38.44], [-4.7, 3.68, 37.32], [-8.75, 3.68, 35.55], [-3.43, 2.72, 34.46], [-1.94, 4.64, 32.67], [-4.56, 3.81, 31.47], [-0.9, 3.86, 29.48], [-3.58, 2.64, 28.86], [-6.21, 1.76, 41.27], [-0.89, 0.8, 40.19], [-7.48, 2.72, 38.44], [-2.17, 1.76, 37.32], [-6.22, 1.76, 35.55], [-0.9, 0.79, 34.46], [-7.41, 2.71, 32.7], [-2.02, 1.76, 31.54], [-6.37, 1.92, 29.92], [-0.82, 1.09, 28.57], [-5.7, 7.54, 41.27], [-8.48, 6.57, 40.19], [-4.95, 0.79, 38.44], [-9.75, 7.53, 37.32], [-5.71, 7.54, 35.55], [-8.49, 6.57, 34.46], [-4.96, 0.83, 32.64], [-9.84, 7.49, 31.56], [-5.72, 7.5, 30.1], [-8.58, 6.77, 28.81], [-3.17, 5.61, 41.27], [-5.95, 4.65, 40.19], [-4.45, 6.57, 38.44], [-7.22, 5.61, 37.32], [-3.18, 5.61, 35.55], [-5.96, 4.65, 34.46], [-4.53, 6.59, 32.73], [-7.37, 5.52, 31.59], [-3.26, 5.85, 29.34], [-6.06, 4.7, 28.96]], "largest_force_eV_per_A": 0.073}, "notes_on_the_results": {"warnings": ["RbYS₂'s bare levels, and so the dipole, are those of its partly filled plane, and may be far from a real surface's. So may the line-up, where the crystals hardly bond.", "The Fermi level has reached r²SCAN's own conduction band, whose carriers hold it back, so the barriers are less sure. The edges are read just behind the relaxed atoms."]}, "run_times": ["structure search with the learned potential PET-MAD and D3 (88 atoms): 130 s on 16 vCPUs (Intel Xeon).", "r²SCAN+rVV10 potentials and edges of a bulk crystal in our DFT code (4 atoms): 6 s on 16 vCPUs (Intel Xeon).", "HSE06 band edges of a bulk crystal in our DFT code (4 atoms): 7 s on 16 vCPUs (AMD EPYC).", "r²SCAN+rVV10 relaxation of a slab in our DFT code, 3 runs (40 to 88 atoms): 27 to 295 s each on 16 vCPUs (Intel Xeon).", "r²SCAN+rVV10 single point of a slab in our DFT code, 3 runs (40 to 88 atoms): 33 to 231 s each on 16 vCPUs (Intel Xeon)."]}